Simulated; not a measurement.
{"property": "local vibrational modes of a defect", "host": "silicon", "formula": "Si", "defect": "N on a site of Si paired with N on a site of Si", "symbol": "N_Si–N_Si", "charge": "0", "space_group_of_the_host": "Fd-3m", "series": ["Local modes of N on a site of Si paired with another defect, in silicon", "Local modes of N_Si–N_Si in silicon, by charge", "Local modes of N_Si–N_Si(0) across hosts"], "method": "Every value is calculated by DFT, and not measured, in the plane-wave PAW program VASP 6.6.1, and is in the meta-GGA r²SCAN unless it's under another method's name. The cell has 216 sites, on the lattice of r²SCAN in our DFT code, with one mean-value k-point, a cutoff of 500 eV and the PAW files N_GW_new and Si. Each run began with a rough one in PBEsol. The form and spin that it starts from were the lowest at this charge in HSE06, in a search of many sites, shapes and spins in our DFT code, on an earlier build, in which this charge is stable for some Fermi levels. That leaves out states whose carrier spreads into the host's bands. Such a search misses a lower form in about 4% of cases. r²SCAN relaxed that start, and moved each light atom (N#2 and N#1) by ±0.02 Å along three axes. The other force constants began as the perfect supercell's in r²SCAN, with guessed springs for new bonds. Those that a local mode needs were then calculated, by further moves along it, until at least 95% of it lay along calculated moves. That analysis is by our own code. To compare methods, r²SCAN, the screened hybrid HSE06 and the GGAs PBEsol and RPBE were each set to relax the defect in a cell of 64 sites with one k-point, and to move it there along the highest of those modes, up to three (only the highest of a degenerate set), allowing for a small change in their shape. All keep that one lattice. Each method's own would change its values. There is no dispersion term, spin–orbit coupling, temperature or zero-point expansion of the lattice.", "lab_check": "For modes of heavier atoms, r²SCAN passed a check against 45 measured lines in semiconductors, with none in an oxide. It found no mode for one. Its harmonic values of the rest were 2.0% off on average and 9% at worst, and its changes between defects in one host were 8% off, with the right sign in 269 of the 270 that were over 3%. HSE06 was about 2% off, and PBEsol and RPBE 3 to 4% too low. Over both H and heavier atoms, 45 isotope shifts were 4.6% off. Most of the measured lines were read in abstracts, reviews and tables, and no mode in a gap of the host's bands was among them.", "known_error": "In four defects in silicon, a 2×2×2 k-mesh changed the local modes in this cell by at most 1.3%. But it changed the two of H beside Pt by 6% and 25%, and H beside Ag didn't converge on it, so a defect with a deep level and a soft bond can be much further off. Harder PAW files at 950 eV changed 115 defects' modes by 0.5% on average and 7% at most. Moving every atom changed three defects' by at most 0.2%. A mode near a band's edge can count as local in one cell and not in another, and one can be missed if it's weakly localised, above all in a gap, or if it lies mostly on a displaced neighbour. Under 1,000 cm⁻¹ HSE06's values, which come from its forces, are now and then rough. ", "definitions": "A local mode here lies outside the perfect crystal's phonon bands (over 1% above their top, or in a gap and 2.5% clear of them), and has at least 30% of its kinetic energy on the light atoms and their neighbours. The defect's other atoms may have modes of their own, which are given apart, and only where they were calculated and lie over 2% above the bands. The point group is that of the atoms within about 3 Å of the defect, to 0.05 Å. Modes that it makes degenerate are given as one, at their mean, since the cell's shape and its k-points can split them, and can lower the point group too. Wavenumbers are harmonic unless they're called anharmonic, and are for each element's commonest isotope. Whether a mode shows in infrared absorption or Raman scattering isn't calculated. A light atom's force constants and own wavenumbers are with every other atom held, along its three principal axes, and aren't lines of a spectrum. Its quartiles are those of the wavenumbers among which its kinetic energy along that axis is shared once all atoms move. Inside the host's bands these are rough, since they rest mostly on the perfect crystal's force constants, and are no sharp lines. A small v is a vacancy.", "structure_in_r²SCAN": {"shape": "One N lies 0.60 Å from a 4-fold site of Si, with 3 Si at 1.83 Å. One N lies 0.60 Å from a 4-fold site of Si, with 3 Si at 1.83 Å. Those two atoms are 3.56 Å apart.", "point_group": "D3d", "atoms_Å": {"N#1": "0.000 0.000 0.000", "N#2": "-2.059 -2.058 2.057", "Si#3": "-2.946 -2.946 0.719", "Si#4": "-2.945 -0.720 2.945", "Si#5": "0.887 -1.338 -0.888", "Si#6": "0.888 0.888 1.337", "Si#7": "-0.720 -2.945 2.944", "Si#8": "-1.338 0.887 -0.888"}, "largest_force_left_eV/Å": 0.007}, "electrons_in_r²SCAN": {"net_spin_μB": 0, "least_gap_within_one_spin_at_the_k_point_eV": 0.94, "energies_of_other_net_spins_above_it_unrelaxed_with_64_sites_and_one_k_point_eV": {"2 μB": 0.9}}, "top_of_the_host's_phonon_bands_in_r²SCAN": "519 cm⁻¹, from the force constants of a perfect cell of 216 sites.", "local_modes": [{"r²SCAN_wavenumber_cm⁻¹": 681, "degeneracy": 2, "split_in_this_cell_into_cm⁻¹": [681, 681], "lies": "31% above the host's phonon bands", "motion": "It's shared by N#1 and N#2.", "shares_of_its_kinetic_energy": {"N#2": 0.41, "N#1": 0.38, "Si#7": 0.04, "Si#3": 0.04, "Si#5": 0.03, "Si#4": 0.03, "Si#6": 0.03, "Si#8": 0.03}, "isotopes_in_r²SCAN": [{"change": "¹⁵N in place of ¹⁴N at N#2 and N#1", "wavenumber_cm⁻¹": 663, "shift_cm⁻¹": -18.0}], "by_method_with_64_sites_and_one_k_point_cm⁻¹": {"r²SCAN": 669, "HSE06": 687, "PBEsol": 671, "RPBE": 654}, "methods'_range_as_%_of_their_mean": 4.9}, {"r²SCAN_wavenumber_cm⁻¹": 675, "degeneracy": 2, "split_in_this_cell_into_cm⁻¹": [676, 675], "lies": "30% above the host's phonon bands", "motion": "It's shared by N#1 and N#2.", "shares_of_its_kinetic_energy": {"N#1": 0.41, "N#2": 0.38, "Si#6": 0.04, "Si#8": 0.04, "Si#4": 0.03, "Si#5": 0.03, "Si#3": 0.03, "Si#7": 0.03}, "isotopes_in_r²SCAN": [{"change": "¹⁵N in place of ¹⁴N at N#2 and N#1", "wavenumber_cm⁻¹": 657, "shift_cm⁻¹": -17.8}], "by_method_with_64_sites_and_one_k_point_cm⁻¹": {"r²SCAN": 667, "HSE06": 684, "PBEsol": 669, "RPBE": 654}, "methods'_range_as_%_of_their_mean": 4.4}], "light_atoms_in_r²SCAN": [{"atom": "N#2", "neighbours_Å": {"Si#3": 1.834, "Si#4": 1.834, "Si#7": 1.834}, "principal_axes": [{"axis": "0.38 0.43 0.82", "force_constant_eV/Å²": 19.5, "own_wavenumber_cm⁻¹": 615, "quartiles_cm⁻¹": [670, 680, 680]}, {"axis": "0.72 -0.69 0.03", "force_constant_eV/Å²": 19.4, "own_wavenumber_cm⁻¹": 614, "quartiles_cm⁻¹": [670, 670, 680]}, {"axis": "0.58 0.58 -0.58", "force_constant_eV/Å²": 6.15, "own_wavenumber_cm⁻¹": 346, "quartiles_cm⁻¹": [260, 340, 420]}]}, {"atom": "N#1", "neighbours_Å": {"Si#6": 1.834, "Si#5": 1.834, "Si#8": 1.834}, "principal_axes": [{"axis": "0.07 -0.74 -0.67", "force_constant_eV/Å²": 19.5, "own_wavenumber_cm⁻¹": 615, "quartiles_cm⁻¹": [680, 680, 680]}, {"axis": "0.81 -0.35 0.46", "force_constant_eV/Å²": 19.4, "own_wavenumber_cm⁻¹": 614, "quartiles_cm⁻¹": [670, 670, 680]}, {"axis": "-0.58 -0.58 0.58", "force_constant_eV/Å²": 6.19, "own_wavenumber_cm⁻¹": 347, "quartiles_cm⁻¹": [260, 340, 420]}]}], "bonds_by_method_with_64_sites_and_one_k_point_Å": {"mean from N#2 to Si#3, Si#4 and Si#7": {"r²SCAN": 1.839, "HSE06": 1.835, "PBEsol": 1.837, "RPBE": 1.847}, "mean from N#1 to Si#6, Si#5 and Si#8": {"r²SCAN": 1.839, "HSE06": 1.835, "PBEsol": 1.837, "RPBE": 1.847}}, "host_crystal": {"primitive_cell_Å": ["0.0000 2.7221 -2.7221", "-2.7221 -2.7221 0.0000", "0.0000 2.7221 2.7221"], "supercell_matrices": {"216 sites": [[-3, -6, -3], [-3, 0, 3], [-3, 0, -3]], "64 sites": [[-2, -4, -2], [-2, 0, 2], [-2, 0, -2]]}}, "run_times": ["r²SCAN relaxation, force constants and local modes, in VASP, in the main cell (216 atoms): 7,250 s on 32 vCPUs (AMD EPYC).", "r²SCAN relaxation and displacements, in VASP, in the small cell (64 atoms): 268 s on 16 vCPUs (AMD EPYC).", "HSE06 relaxation and displacements, in VASP, in the small cell (64 atoms): 833 s on 16 vCPUs (AMD EPYC).", "PBEsol relaxation and displacements, in VASP, in the small cell (64 atoms): 132 s on 16 vCPUs (AMD EPYC).", "RPBE relaxation and displacements, in VASP, in the small cell (64 atoms): 97 s on 16 vCPUs (AMD EPYC).", "r²SCAN single point at another spin, in VASP, in the small cell (64 atoms): 54 s on 16 vCPUs (Intel Xeon)."]}